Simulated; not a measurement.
{"material": "amorphous Si₆₇Ta₂₄Y₉ oxynitride with 18% N", "family": "silicate, aluminate and oxynitride glasses", "design": {"Al": 0, "Mg": 0, "Sr": 0, "La": 0, "Y": 9, "Sc": 0, "Ta": 24, "Ti": 0, "nitrogen": 18}, "nominal_atomic_percent": {"Si": 23.07, "Ta": 8.27, "Y": 3.1, "O": 53.76, "N": 11.8}, "method": "One small cell of this glass, which a learned potential quenched from the melt. r²SCAN in the DFT code relaxed the atoms without spin, in a cell whose volume the potential had set, and HSE06 was run on the result. A gap lies between a cell's highest filled and lowest empty levels at Γ, so tail and defect states count. The formation energy is from the elements' crystals and O₂ and N₂ molecules, with no correction. The quench is many orders of magnitude faster than any real melt's, and the glass has no hydrogen or pores, so a deposited film may be denser or lighter. This composition may crystallise, unmix or lose nitrogen when it is really melted.", "check_against_measurements": "None of these values has been checked against measurements.", "atoms_in_the_cell": {"N": 9, "O": 42, "Si": 18, "Ta": 6, "Y": 3}, "shows_crystalline_order": false, "formation_energy_ev_per_atom": -2.599, "r2scan_gap_ev": 2.641, "hse06_gap_ev": 3.589, "relaxation": {"converged": true, "steps": 10, "energy_change_ev": -0.22, "largest_force_left_ev_per_angstrom": 0.035}, "structure_from_the_learned_potential": {"cubic_cell_side_angstrom": 10.421, "positions_angstrom": {"N": [[3.206, 3.396, 3.165], [1.08, 0.959, 7.897], [9.599, 5.616, 5.469], [5.279, 9.54, 4.992], [4.037, 5.816, 8.685], [5.006, 8.188, 7.121], [4.571, 3.198, 0.736], [2.837, 1.155, 1.277], [1.737, 4.633, 6.705]], "O": [[7.093, 0.009, 3.265], [0.651, 8.0, 4.297], [8.275, 8.108, 0.636], [0.44, 1.656, 2.203], [4.88, 1.351, 3.075], [6.999, 4.864, 4.51], [0.829, 6.656, 1.912], [10.258, 4.255, 2.601], [8.32, 7.424, 8.312], [8.002, 0.928, 5.651], [8.864, 3.312, 9.946], [0.41, 6.846, 7.532], [8.741, 0.477, 8.253], [6.756, 4.748, 9.126], [7.145, 7.296, 5.489], [4.195, 4.333, 5.752], [10.354, 8.994, 8.859], [0.088, 0.603, 10.365], [3.547, 0.027, 7.111], [6.526, 2.184, 9.74], [1.451, 10.192, 5.477], [9.841, 4.515, 8.009], [2.735, 2.071, 5.965], [6.596, 5.665, 1.044], [7.593, 2.688, 7.531], [1.772, 5.352, 4.075], [8.639, 2.12, 3.407], [0.539, 2.761, 4.559], [9.612, 10.129, 4.017], [5.84, 7.303, 9.635], [1.076, 4.201, 10.168], [4.637, 0.544, 9.988], [3.876, 5.823, 1.331], [4.716, 6.89, 4.518], [4.777, 9.415, 2.147], [6.175, 0.368, 7.371], [1.658, 9.49, 1.123], [9.634, 8.887, 6.334], [9.466, 5.885, 10.224], [3.617, 8.469, 9.649], [4.146, 2.866, 8.534], [8.656, 6.65, 3.381]], "Si": [[4.981, 9.897, 6.684], [7.641, 1.086, 7.206], [8.02, 6.05, 4.807], [10.105, 2.744, 3.161], [4.554, 7.502, 8.628], [2.12, 0.704, 6.678], [0.163, 5.359, 6.849], [10.309, 0.291, 8.744], [1.195, 0.728, 1.145], [9.702, 8.004, 7.688], [5.572, 7.832, 5.471], [5.479, 10.269, 3.429], [4.913, 2.139, 9.809], [10.015, 4.434, 9.626], [3.873, 2.247, 2.108], [8.308, 0.682, 4.097], [7.499, 3.277, 9.049], [0.15, 9.338, 5.064]], "Ta": [[5.054, 5.12, 0.088], [0.114, 6.285, 3.694], [3.658, 9.774, 0.665], [3.485, 4.36, 7.477], [2.216, 3.562, 4.89], [7.641, 6.727, 10.071]], "Y": [[10.402, 8.061, 0.546], [5.051, 5.016, 3.73], [1.922, 4.756, 1.639]]}}, "structure_relaxed_by_dft": {"cubic_cell_side_angstrom": 10.421, "positions_angstrom": {"N": [[3.185, 3.401, 3.149], [1.123, 0.954, 7.969], [9.607, 5.667, 5.471], [5.296, 9.535, 4.989], [4.0, 5.806, 8.636], [5.023, 8.194, 7.118], [4.628, 3.182, 0.78], [2.839, 1.165, 1.249], [1.711, 4.619, 6.732]], "O": [[7.093, 0.005, 3.24], [0.658, 8.018, 4.302], [8.264, 8.067, 0.604], [0.464, 1.689, 2.204], [4.871, 1.351, 3.094], [7.001, 4.886, 4.49], [0.816, 6.652, 1.885], [10.221, 4.259, 2.592], [8.309, 7.419, 8.288], [7.993, 0.898, 5.642], [8.893, 3.272, 9.905], [0.408, 6.861, 7.565], [8.756, 0.5, 8.234], [6.807, 4.733, 9.133], [7.157, 7.317, 5.5], [4.165, 4.316, 5.754], [10.319, 8.998, 8.884], [0.038, 0.615, 10.393], [3.559, 0.036, 7.086], [6.566, 2.163, 9.722], [1.439, 10.223, 5.492], [9.815, 4.525, 7.993], [2.683, 2.104, 6.014], [6.571, 5.665, 1.047], [7.596, 2.697, 7.5], [1.707, 5.319, 4.109], [8.642, 2.118, 3.417], [0.552, 2.748, 4.547], [9.614, 10.128, 4.012], [5.803, 7.194, 9.629], [1.066, 4.176, 10.16], [4.69, 0.544, 10.038], [3.901, 5.75, 1.359], [4.733, 6.883, 4.525], [4.756, 9.428, 2.144], [6.179, 0.371, 7.372], [1.657, 9.513, 1.118], [9.649, 8.895, 6.344], [9.44, 5.86, 10.207], [3.629, 8.472, 9.62], [4.189, 2.906, 8.603], [8.664, 6.664, 3.399]], "Si": [[4.993, 9.898, 6.677], [7.642, 1.093, 7.2], [8.019, 6.071, 4.822], [10.099, 2.758, 3.157], [4.539, 7.478, 8.603], [2.115, 0.709, 6.708], [0.159, 5.383, 6.858], [10.306, 0.305, 8.765], [1.192, 0.756, 1.127], [9.702, 8.017, 7.695], [5.591, 7.832, 5.469], [5.483, 10.278, 3.433], [4.967, 2.148, 9.839], [10.017, 4.411, 9.599], [3.884, 2.26, 2.113], [8.308, 0.675, 4.086], [7.521, 3.268, 9.024], [0.154, 9.352, 5.075]], "Ta": [[5.059, 5.129, 0.084], [0.099, 6.316, 3.696], [3.66, 9.784, 0.65], [3.454, 4.335, 7.478], [2.21, 3.561, 4.884], [7.662, 6.697, 10.004]], "Y": [[10.4, 8.061, 0.548], [5.072, 5.028, 3.712], [1.872, 4.731, 1.643]]}}, "run_times": ["a learned potential's quench at 7 K/ps in LAMMPS, 4 melts to a run, 4 runs (398 to 403 atoms): 2,854 to 4,070 s each on 4 vCPUs (AMD EPYC, Intel Xeon).", "a learned potential's quench of 6 small cells in LAMMPS (78 atoms): 203 s on 4 vCPUs (AMD EPYC).", "r²SCAN relaxation, 6 runs (78 to 81 atoms): 22 to 74 s each on 16 vCPUs (AMD EPYC, Intel Xeon).", "r²SCAN single point, 6 runs (78 to 81 atoms): 8 to 14 s each on 16 vCPUs (AMD EPYC, Intel Xeon).", "HSE06 single point, 6 runs (78 to 81 atoms): 14 to 33 s each on 16 vCPUs (AMD EPYC, Intel Xeon)."]}